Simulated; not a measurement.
{"formula": "HfNb8", "space_group": "C2/m", "property": "orbital make-up of the electronic states", "method": {"name": "r²SCAN, with Löwdin's projections of the states", "program": "our DFT code", "known_error": "In our tests on 61 crystals, our DFT code and VASP agreed within 0.05 eV on a centre and 1 point on a share nine times in ten, but another choice of orbitals often changes a share by 10 to 60% of itself, and typically moves a centre by 0.1 eV, or by 0.3 for an early metal's d and 0.7 for a metal's p."}, "notes": ["Our DFT code projects the states on free atoms' orbitals, made orthogonal by Löwdin's method, and our own script averages over energy, so counts and shares are approximate.", "A shell's centre is the mean energy of the middle 80% of its filled states, over all its element's atoms, and its marks are the means around their 10% and 90% points. Its count includes its share of the bonds, so a formally empty shell has one too.", "Energies are from the Fermi level, and states are counted down to −17 eV. A shell may have gaps between its marks, so its centre is a mean and needn't be a level. Weight in a distant band can pull a mark far out, and the centre too.", "Densities of states are of both spins, and are converged to about 5%, except beside narrow peaks and in dips. Those at the Fermi level are averaged over about 0.1 eV, so beside a steep edge they take in its tail.", "The rest of the states lies in shells that aren't named, such as most elements' outer s, or in no orbital, as between the atoms. Most metals' empty p shells aren't projected on, so their neighbours' counts and shares take in part of that weight.", "These states are calculated without spin–orbit coupling, which would split Hf 5d."], "values": {"filled_shells": {"Hf 5d": {"electrons_per_atom": 2.9, "centre_eV": -1.59, "lower_mark_eV": -3.2, "upper_mark_eV": -0.3}, "Nb 4d": {"electrons_per_atom": 4.3, "centre_eV": -1.64, "lower_mark_eV": -3.2, "upper_mark_eV": -0.3}}, "states_at_the_fermi_level_per_eV_per_atom": 1.36, "mean_states_per_eV_per_atom_in_ranges_from_the_fermi_level": {"−1.5 to 0 eV": 1.51, "−0.3 to 0 eV": 1.57, "0 to 0.3 eV": 1.23, "0 to 1.5 eV": 0.7}, "shares_at_the_fermi_level_percent": {"Nb 4d": 76, "Hf 5d": 9, "the rest": 15}, "states_at_the_fermi_level_per_eV_per_atom_of_its_element": {"Hf 5d": 1.16, "Nb 4d": 1.16}}, "structure": {"cell": {"a": 10.522, "b": 3.324, "c": 10.025, "beta": 108.67}, "sites": [["Hf", "2a", 0, 0, 0], ["Nb", "4i", 0.002, 0, 0.3317], ["Nb", "4i", 0.325, 0, 0.1159], ["Nb", "4i", 0.3273, 0, 0.7663], ["Nb", "4i", 0.3372, 0, 0.4469]], "relaxed_in": "r²SCAN", "starting_structure": "a guess, made by putting other elements into another crystal's structure, and relaxing or resizing it with learned potentials"}, "ground_state": {"method": "r²SCAN", "program": "our DFT code", "energy_above_hull_meV_per_atom": 20, "magnetic_order": "none"}, "notes_on_the_results": {"notes": ["Within 1.5 eV of the Fermi level the density of states, per eV and atom and averaged over about 0.1 eV, is highest (2.06) at −1.45 eV. It stays above half of that from −1.68 to +0.38 eV, which reaches beyond those 1.5 eV. Within 1.5 eV of the Fermi level it is lowest (0.41) at +1.00 eV."]}, "run_times": {"this_property": ["Our DFT code, r²SCAN single point with density of states (9 atoms, 12×12×12 k-mesh, 21×21×21 k-mesh for the density of states): 4.1 min on 16 vCPUs (AMD EPYC)."]}}